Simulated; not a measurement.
{"formula": "Bi3O4At", "space_group": "P4/mmm", "property": "band gap", "method": {"name": "HSE06, without phonons or spin–orbit coupling, but for the values that name the coupling", "program": "dft", "known_error": "In our tests on 56 compounds of Tl, Pb or Bi, HSE06 without spin–orbit coupling missed the measured gap by 0.5 eV on average, and was usually too wide."}, "notes": ["The change that spin–orbit coupling makes to the gap is from HSE06 made self-consistent with it.", "The gap with the coupling is the one to compare with measurement.", "In our tests on 16 gaps under 4 eV, HSE06 with the coupling was 0.2 eV narrower than measured on average, and it can be 1 eV narrower in an ionic crystal.", "The remaining notes are on the crystal's structure and ground state.", "Nearly all the compounds of At from which the hull is built are copies of like elements' compounds, so a missing competing phase is likelier than usual.", "Spin–orbit coupling, left out unless a result names it, is strong in At. In our r²SCAN tests it raised four astatides' formation energies by 0.2 eV per At atom, lowered KAtF₄'s by as much, and narrowed the astatides' gaps by up to 0.9 eV.", "The ground state's two gaps alone don't show whether spin–orbit coupling has inverted the bands."], "caution": "Some of these results are doubtful; see the notes after them.", "structure": {"cell": {"a": 3.994, "c": 9.909}, "sites": [["Bi", "1a", 0, 0, 0], ["Bi", "2h", 0.5, 0.5, 0.2546], ["O", "4i", 0, 0.5, 0.1484], ["At", "1b", 0, 0, 0.5]], "relaxed_in": "r²SCAN", "starting_structure": "a guess, made by putting other elements into another crystal's structure, with its cell estimated from like compounds, by learned potentials and a fit to DFT's volumes"}, "values": {"band_gap_eV": 1.25, "gap_type": "indirect", "valence_top_at": "R", "conduction_bottom_at": "Γ", "least_direct_gap_eV": 1.85, "least_direct_gap_at": "Γ", "band_gap_with_spin_orbit_eV": 0.63, "least_direct_gap_with_spin_orbit_eV": 0.67}, "ground_state": {"method": "r²SCAN", "program": "dft", "energy_above_hull_meV_per_atom": 26, "band_gap_eV": 0.93, "band_gap_with_spin_orbit_eV": 0.39, "magnetic_order": "none"}, "notes_on_the_results": {"notes": ["In so narrow a gap the coupling may have inverted the bands, which this calculation doesn't check.", "The remaining notes are on the crystal's structure and ground state.", "Another structure of this formula, one built by analogy with a form of Bi₃O₄I, in space group Pnna, lies 7 meV per atom below the crystal."]}, "run_times": {"this_property": ["HSE06 single point with band energies (8 atoms, 147 k-points, bands at 3 k-points): 15 s on 16 vCPUs (AMD EPYC).", "HSE06+SOC single point with band energies (8 atoms, 147 k-points, bands at 2 k-points): 2.9 min on 32 vCPUs (AMD EPYC).", "Together these used 95 vCPU-minutes."]}}